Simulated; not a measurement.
{"formula": "SnTaV3O12", "space_group": "R3c", "property": "elastic stiffness", "method": {"name": "r²SCAN, from the stresses under small strains with the atoms relaxed, at 0 K", "program": "dft", "known_error": "In our tests of r²SCAN on semiconductors and insulators without moments, the bulk modulus was typically 6% from the measured one (167 crystals), and the shear modulus 4%, mostly too high (57)."}, "notes": ["The values leave out spin–orbit coupling.", "The remaining notes are on the crystal's structure and ground state.", "In our tests on thirteen oxides of pentavalent V, the gap in r²SCAN was from 13% narrower than the measured one to 30% wider, and more often wider."], "caution": "Some of these results are doubtful; see the notes after them.", "values": {"bulk_modulus_GPa": null, "shear_modulus_GPa": null, "young_modulus_GPa": null, "poisson_ratio": null, "elastically_stable": null, "elastic_constants_GPa": null, "density_g_per_cm3": 3.72}, "structure": {"cell": {"a": 9.192, "c": 23.598}, "sites": [["Sn", "6a", 0, 0, 0.0003], ["Ta", "6a", 0, 0, 0.2175], ["V", "18b", 0.0515, 0.3867, 0.2743], ["O", "18b", 0.032, 0.1904, 0.2616], ["O", "18b", 0.0389, 0.1976, 0.5501], ["O", "18b", 0.171, 0.473, 0.6177], ["O", "18b", 0.1777, 0.4791, 0.3315]], "relaxed_in": "r²SCAN", "starting_structure": "a guess, made by putting other elements into another crystal's structure, and relaxing or resizing it with learned potentials"}, "ground_state": {"method": "r²SCAN", "program": "dft", "energy_above_hull_meV_per_atom": 0, "magnetic_order": "none"}, "notes_on_the_results": {"notes": ["A strain of about 1% moves atoms by up to 0.16 Å, too far for the stresses to be taken as linear in it, so there are no reliable elastic constants. The crystal is very soft along that motion, or unstable. Atoms of the site O2, counting that element's sites in the structure's order, move furthest, one of them roughly along [12−1], under the strain ε₃ = −1%, ε₄ = +1.5% (x along a and y in the plane of a and b).", "A linear fit to the stresses all the same gives, in GPa, C₁₁ = 146, C₁₂ = 67.7, C₁₃ = 53.7, C₃₃ = 53.8, C₄₄ = 34.7, C₁₄ = −6.2 (atoms relaxed under strains of about 1%, x along a and y in the plane of a and b). Hill's mean of those gives a bulk modulus of 65.6 GPa and a shear modulus of 29.5 GPa. These numbers may be far off, and don't count as results."]}, "run_times": {"this_property": ["r²SCAN relaxation in a fixed cell for the elastic constants, 4 runs (34 atoms, 50 k-points): from 70 s (7 steps) to 1.9 min (9 steps) on 16 vCPUs (AMD EPYC), summing to 5.9 min."]}}